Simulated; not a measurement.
{"formula": "Ra2Os7O18", "space_group": "P-1", "property": "magnetic ground state among collinear orders", "method": {"name": "r²SCAN", "program": "dft", "known_error": "On oxides and halides that come out as metals without a U in our tests, it told rightly whether a magnet has a net moment or is an antiferromagnet in 25 of 44, and gave moments to 32 of 38 that have no magnetic order."}, "notes": ["The moments are spins alone, and a site's is that within a sphere whose radius is about 0.4 of its atom's shortest bond. That holds only a third to three quarters of a 4d or 5d ion's spin.", "A label such as Os1 counts that element's sites, in the structure's order.", "The values with spin–orbit coupling rest on a further run, with no atom moved and the spins started along c. All the others leave it out.", "Nearly all the compounds of Ra from which the hull is built are copies of like elements' compounds, so a missing competing phase is likelier than usual.", "Without a U, r²SCAN can turn an insulating oxide or halide with moments into a metal.", "The magnetic orders were compared without spin–orbit coupling, which is strong on Os, and can change which is lowest.", "r²SCAN can give a metal moments that are too large, or that the real one lacks, and can choose the wrong order."], "caution": "Some of these results are doubtful; see the notes after them.", "values": {"magnetic_order": "ferrimagnetic", "kind_of_order_is_decided_in_this_method": true, "net_moment_μB_per_formula_unit": 1.26, "magnetisation_T": 0.044, "site_moments_μB": {"Os1": -0.35, "Os2": -0.06, "Os3": 0.15, "Os4": 0.35, "O4": 0.07, "O6": 0.05, "O9": 0.04}, "spin_polarisation_at_fermi_level_percent": -23, "with_spin_orbit": {"sizes_of_spin_moments_μB": {"Os": {"from": 0.04, "to": 0.25}}, "net_spin_moment_μB_per_formula_unit": 0.74}, "without_it_on_the_same_k_points": {"sizes_of_spin_moments_μB": {"Os": {"from": 0.04, "to": 0.35}}, "net_spin_moment_μB_per_formula_unit": 1.19}, "list_of_orders": [{"order": "spins opposed in all of the Os1–Os4 pairs at 3.67 Å (0.3 μB on only 3/5 of the Os)", "energy_meV_per_magnetic_atom": -0.3}, {"order": "the ground state's order (spins opposed in all of the Os1–Os3 pairs at 3.14 Å and all of the Os1–Os4 pairs at 3.67 Å)", "energy_meV_per_magnetic_atom": 0}]}, "structure": {"cell": {"a": 6.851, "b": 7.318, "c": 7.476, "alpha": 94.99, "beta": 92.01, "gamma": 115.35}, "sites": [["Ra", "2i", 0.3109, 0.6825, 0.1227], ["Os", "1a", 0, 0, 0], ["Os", "2i", 0.1953, 0.3669, 0.6766], ["Os", "2i", 0.2093, 0.8557, 0.6813], ["Os", "2i", 0.3718, 0.282, 0.3983], ["O", "2i", 0.0751, 0.7656, 0.4577], ["O", "2i", 0.0873, 0.2541, 0.8996], ["O", "2i", 0.1142, 0.5846, 0.7601], ["O", "2i", 0.0895, 0.1488, 0.2489], ["O", "2i", 0.2617, 0.9762, 0.925], ["O", "2i", 0.2894, 0.1409, 0.6194], ["O", "2i", 0.331, 0.5349, 0.4734], ["O", "2i", 0.4834, 0.555, 0.7955], ["O", "2i", 0.5068, 0.9069, 0.6747]], "relaxed_in": "r²SCAN", "starting_structure": "a guess, made by putting other elements into another crystal's structure, with its cell estimated from like compounds, by learned potentials and a fit to DFT's volumes"}, "ground_state": {"method": "r²SCAN", "program": "dft", "energy_above_hull_meV_per_atom": 0}, "notes_on_the_results": {"notes": ["By their coarse meshes of k-points, the list's energies can be several meV off.", "The polarisation is averaged over about 0.1 eV, and is negative since it favours the minority spin.", "Spins are parallel out to 3.12 Å, and opposed in all of the Os1–Os4 pairs at 3.68 Å. That leaves out the Os atoms with smaller moments.", "This is the lowest state found from 60 collinear starts. The list's distances and energies, per magnetic atom, are from rougher runs with fewer k-points, on one structure close to the final one. With the two compared states relaxed and with the full k-points, this state lies 68 meV per magnetic atom below the state that parallel spins led to. The order that is lowest in the list has no final run to set against this one, so the pattern of the opposed spins is in doubt. Some spins of a parallel start turned over by themselves, so there is no relaxed parallel state to compare with. The atoms that count as magnetic here are 3/7 of the Os."]}}